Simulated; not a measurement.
{"material": "Fd-3m C(110) on Cmcm MgTi₂O₅(001)", "family": "junctions of semiconductors and insulators", "design": {"substrate": "MgTi2O5", "film": "C", "fit": 1}, "method": "One abrupt interface between two stoichiometric slabs in vacuum, at 0 K, with the film strained to the substrate. Indices are on the axes of each space group's standard setting. Each crystal was relaxed beforehand in r²SCAN+rVV10 in VASP. The learned potential PET-MAD ranked its faces and endings, and with D3 chose the arrangement, and but for magnetic metals and some other magnets set the film's thinning and inner displacements and each slab's far face, which DFT holds as they are. r²SCAN+rVV10 in our DFT code (PAW, 480 eV, dipole correction) relaxed up to 6 Å on each side of the interface, and the same atoms of each slab alone, for up to three pairs of endings. The values are those of the pair with the highest work of separation less the cost of its two cuts, which is the potential's less what the bare slabs gain in DFT. A bare slab of diamond, Si, Ge or SiC is then run again, as a single point, from alternating spins on its atoms that lack a fourth neighbour. If that lowers it by over 0.02 J/m², the joined cell is run from the same start. A cell that spin lowers by over 0.005 J/m², and leaves with a force of over 0.3 eV/Å, is relaxed again with it, and each cell's lowest state counts. That is done for the first pair of endings, and for any other that trails it by less than the first's bare slabs gain plus 0.15 J/m², and their ranking then counts each joined cell's gain too. Band edges are those of the unstrained bulk crystals in HSE06, plus any spin–orbit shift, lined up by the atoms' potentials in each slab's middle, and followed to the interface along any field there.", "check_against_measurements": {"summary": "The valence offsets were compared with published measurements on 103 pairs, whatever face was measured, and the conduction offsets on 40, many of them derived from measured gaps. They were 0.91 and 0.93 eV off (root mean square). Half of the valence offsets were within 0.38 eV, but 19 missed by over 1 eV, and the worst by 3.9 eV. Sorted afterwards, those with a face that is said to be made neutral by a partly filled plane, or with a warning of a field, did no better than predicting no change, and those with a gap of over 6 eV were about 1.2 eV off. The work and the dipole are unchecked. About a fifth of the library was added after this comparison: most of its magnets, ordered alloys and semimetals, every crystal of over 24 atoms, and those with Pr, Nd or a noble gas.", "properties": {"valence offset": {"bar": "missed, with a mean error in a change of 0.92 eV, against a bar of 0.35 and 1.76 for predicting no change", "least_change_taken_as_resolved": "0.95 eV"}, "conduction offset": {"bar": "missed, with a mean error in a change of 0.70 eV, against a bar of 0.35 and 1.42 for predicting no change", "least_change_taken_as_resolved": "0.95 eV"}}}, "known_limit": "Our DFT code often warns that a k-mesh, which is shifted off Γ, lacks the crystal's symmetry. For 107 bulk crystals with that warning, the HSE06 gaps were within 0.1 eV of VASP's. Its effect on the slabs is untested.", "warnings": ["Nothing tests how far the two crystals would react in time, or whether this interface could be grown. Other faces, endings or oxygen contents can give very different values."], "caution": "Some of these results are doubtful; see the notes after them.", "substrate": {"formula": "MgTi2O5", "space_group": "Cmcm", "lattice_lengths_A": [3.732, 9.705, 9.969], "face": "(001)", "cells_in_the_ending": 1, "outer_planes_before_relaxing": "O, TiO at 0.5 Å, TiO at 1.8 Å, O at 2.3 Å", "on_the_relaxed_bare_face": "each element's outermost atom lies at a depth of 0.0 Å for O, 0.7 Å for Ti and 3.6 Å for Mg", "hse06_gap_eV": 4.45, "r2scan_rvv10_gap_without_spin_orbit_coupling_eV": 3.23, "spin_orbit_coupling_included": false, "bare_ionisation_energy_eV": 8.08, "bare_electron_affinity_eV": 3.63}, "film": {"formula": "C", "space_group": "Fd-3m", "lattice_lengths_A": [3.559, 3.559, 3.559], "face": "(110)", "cells_in_the_ending": 1, "outer_planes_before_relaxing": "C₂, C₂ at 1.3 Å, C₂ at 2.5 Å", "note": "The lattice lengths are the unstrained crystal's, and the bare levels the strained film's.", "hse06_gap_eV": 5.3, "r2scan_rvv10_gap_without_spin_orbit_coupling_eV": 4.34, "spin_orbit_coupling_included": false, "bare_ionisation_energy_eV": 6.61, "bare_electron_affinity_eV": 1.3}, "fit": "4 cells of C(110) on 2 of MgTi₂O₅(001), with [1-10] along [1-10], in 36.2 Å² and 160 atoms; the film is strained by +3.4% and −2.2% in the plane and +0.3% along its normal", "values": {"valence_offset_eV": 2.13, "conduction_offset_eV": 2.98, "work_of_separation_J_per_m2": 1.78, "shortest_distance_across_A": 1.41, "interface_dipole_eV": 0.65, "alignment": "staggered (type II), with the lower conduction edge in MgTi₂O₅ and the higher valence edge in C"}, "standard_errors": {}, "definitions": {"valence_offset_eV": "The film's valence edge less the substrate's.", "conduction_offset_eV": "The film's conduction edge less the substrate's.", "work_of_separation_J_per_m2": "The energy to part the interface into two relaxed slabs, with the film still strained.", "shortest_distance_across_A": "The shortest distance between an atom of the substrate and one of the film.", "interface_dipole_eV": "How far joining raises the film's levels against the substrate's, from where a common vacuum level puts them."}, "search": ["the learned potential PET-MAD, with D3's dispersion, relaxed 32 placings of 2 pairs of endings, and has a work of separation of 2.27 J/m² for this one", "MgTi₂O₅ ends, before relaxing and in one cell of its face, in O, TiO at 0.5 Å, TiO at 1.8 Å, O at 2.3 Å", "C ends, before relaxing and in one cell of its face, in C₂, C₂ at 1.3 Å, C₂ at 2.5 Å", "the far face of C, away from the interface, is capped with hydrogen, which the count of atoms includes"], "other_endings": [], "bonding": "shortest distance across 1.41 Å (C–O, the film's atom first); contacts within 1.17 times their covalent radii and 0.7 Å of both atoms' shortest: C–O 8.3 per nm² at 1.41–1.46 Å, C–Ti 11.0 per nm² at 2.13–2.35 Å", "structure": {"cell_A": [[-1.866, 4.853, 0.0], [-5.597, -4.853, 0.0], [0.0, 0.0, 48.0]], "symbols": "Mg O O Ti O O Ti O Mg O O Ti O O Ti O Mg O O Ti O O Ti O Mg O O Ti O O Ti O Mg O O Ti O O Ti O Mg O O Ti O O Ti O Mg O O Ti O O Ti O Mg O O Ti O O Ti O C C C C C C C C C C C C C C C C C C C C C C H H C C C C C C C C C C C C C C C C C C C C C C H H C C C C C C C C C C C C C C C C C C C C C C H H C C C C C C C C C C C C C C C C C C C C C C H H", "substrate_atoms": 64, "positions_from_the_learned_potential_A": [[-5.6, -2.83, 7.51], [-1.86, 2.63, 7.38], [-5.6, -4.42, 8.6], [-1.87, 3.54, 9.08], [-5.6, -1.78, 9.23], [-1.87, 1.78, 10.41], [-5.6, -3.59, 10.48], [-1.87, 4.4, 10.92], [-1.87, 2.95, 12.28], [-5.6, -2.74, 12.28], [-1.87, 4.4, 13.64], [-5.6, -3.56, 14.11], [-1.87, 1.81, 14.15], [-5.6, -1.81, 15.4], [-1.87, 3.56, 15.44], [-5.6, -4.4, 15.91], [-5.6, -2.95, 17.27], [-1.87, 2.74, 17.27], [-5.6, -4.4, 18.63], [-1.87, 3.56, 19.09], [-5.6, -1.81, 19.14], [-1.87, 1.81, 20.38], [-5.6, -3.56, 20.43], [-1.87, 4.4, 20.89], [-1.85, 2.91, 22.2], [-5.56, -2.77, 22.29], [-1.73, 4.41, 23.53], [-5.54, -3.64, 24.08], [-1.82, 1.72, 24.01], [-5.89, -2.37, 25.83], [-1.94, 3.3, 25.17], [-6.92, 0.1, 25.88], [-3.73, 2.02, 7.51], [-3.73, -2.23, 7.38], [-3.73, 0.44, 8.6], [-3.73, -1.31, 9.08], [-3.73, 3.07, 9.23], [-3.73, -3.07, 10.41], [-3.73, 1.26, 10.48], [-3.73, -0.45, 10.92], [-3.73, -1.91, 12.28], [-3.73, 2.12, 12.28], [-3.73, -0.46, 13.64], [-3.73, 1.29, 14.11], [-3.73, -3.04, 14.15], [-3.73, 3.04, 15.4], [-3.73, -1.29, 15.44], [-3.73, 0.46, 15.91], [-3.73, 1.91, 17.27], [-3.73, -2.12, 17.27], [-3.73, 0.46, 18.63], [-3.73, -1.29, 19.09], [-3.73, 3.04, 19.14], [-3.73, -3.04, 20.38], [-3.73, 1.29, 20.43], [-3.73, -0.46, 20.89], [-3.77, -1.79, 22.34], [-3.77, 2.14, 22.26], [-4.13, -0.41, 23.82], [-3.83, 1.35, 24.05], [-3.8, -2.94, 24.19], [-1.87, -1.54, 24.8], [-3.64, -1.33, 25.57], [-3.56, 0.93, 25.91], [-1.76, 0.55, 39.71], [-3.0, 1.47, 39.71], [-3.84, 1.16, 38.48], [-4.19, -0.35, 38.48], [-1.74, 0.55, 37.22], [-3.02, 1.47, 37.22], [-3.84, 1.16, 35.96], [-4.19, -0.35, 35.96], [-1.74, 0.55, 34.7], [-3.02, 1.47, 34.7], [-3.84, 1.16, 33.44], [-4.19, -0.35, 33.44], [-1.74, 0.55, 32.18], [-3.02, 1.47, 32.18], [-3.84, 1.16, 30.91], [-4.19, -0.35, 30.91], [-1.74, 0.55, 29.67], [-3.02, 1.47, 29.65], [-3.86, 1.15, 28.4], [-4.2, -0.36, 28.41], [-1.84, 0.46, 27.34], [-2.99, 1.42, 27.1], [-1.19, 0.77, 40.61], [-3.57, 1.25, 40.62], [-4.09, -3.09, 39.71], [-5.34, -2.17, 39.71], [-6.17, -2.48, 38.48], [-0.92, 0.86, 38.48], [-4.07, -3.08, 37.22], [-5.36, -2.17, 37.22], [-6.17, -2.48, 35.96], [-0.92, 0.86, 35.96], [-4.07, -3.08, 34.7], [-5.36, -2.17, 34.7], [-6.17, -2.48, 33.44], [-0.92, 0.86, 33.44], [-4.07, -3.08, 32.18], [-5.36, -2.17, 32.18], [-6.17, -2.48, 30.91], [-0.92, 0.86, 30.91], [-4.07, -3.09, 29.66], [-5.36, -2.18, 29.65], [-6.19, -2.48, 28.37], [-0.89, 0.86, 28.36], [-4.03, -3.0, 27.14], [-5.3, -2.15, 27.14], [-3.52, -2.87, 40.61], [-5.9, -2.39, 40.62], [-2.69, 2.98, 39.71], [-2.07, -0.96, 39.71], [-2.91, -1.27, 38.48], [-3.25, -2.78, 38.48], [-2.67, 2.98, 37.22], [-2.09, -0.96, 37.22], [-2.91, -1.26, 35.96], [-3.26, -2.78, 35.96], [-2.67, 2.98, 34.7], [-2.09, -0.96, 34.7], [-2.91, -1.26, 33.44], [-3.26, -2.78, 33.44], [-2.67, 2.98, 32.18], [-2.09, -0.96, 32.18], [-2.91, -1.26, 30.91], [-3.26, -2.78, 30.91], [-2.67, 2.99, 29.65], [-2.09, -0.96, 29.67], [-2.92, -1.26, 28.44], [-3.25, -2.77, 28.39], [-2.72, 2.97, 27.13], [-2.09, -0.95, 27.18], [-2.12, 3.2, 40.61], [-2.64, -1.18, 40.62], [-5.02, -0.66, 39.71], [-6.27, 0.26, 39.71], [-7.11, -0.05, 38.48], [-1.85, 3.29, 38.48], [-5.01, -0.66, 37.22], [-6.29, 0.25, 37.22], [-7.1, -0.05, 35.96], [-1.86, 3.29, 35.96], [-5.01, -0.66, 34.7], [-6.29, 0.25, 34.7], [-7.1, -0.05, 33.44], [-1.86, 3.29, 33.44], [-5.01, -0.66, 32.18], [-6.29, 0.25, 32.18], [-7.1, -0.05, 30.91], [-1.86, 3.29, 30.91], [-5.01, -0.66, 29.67], [-6.29, 0.25, 29.64], [-7.08, -0.04, 28.35], [-1.86, 3.28, 28.35], [-4.97, -0.67, 27.17], [-6.19, 0.33, 27.06], [-4.45, -0.44, 40.61], [-6.84, 0.04, 40.62]], "relaxed_positions_A": [[-5.6, -2.83, 7.51], [-1.86, 2.63, 7.38], [-5.6, -4.42, 8.6], [-1.87, 3.54, 9.08], [-5.6, -1.78, 9.23], [-1.87, 1.78, 10.41], [-5.6, -3.59, 10.48], [-1.87, 4.4, 10.92], [-1.87, 2.95, 12.28], [-5.6, -2.74, 12.28], [-1.87, 4.4, 13.64], [-5.6, -3.56, 14.11], [-1.87, 1.81, 14.15], [-5.6, -1.81, 15.4], [-1.87, 3.56, 15.44], [-5.6, -4.4, 15.91], [-5.6, -2.95, 17.27], [-1.87, 2.74, 17.27], [-5.6, -4.4, 18.63], [-1.87, 3.56, 19.09], [-5.6, -1.81, 19.14], [-1.87, 1.81, 20.38], [-5.6, -3.56, 20.43], [-1.87, 4.4, 20.89], [-1.84, 2.91, 22.21], [-5.56, -2.78, 22.27], [-1.7, 4.4, 23.55], [-5.54, -3.64, 24.1], [-1.81, 1.71, 23.99], [-5.93, -2.38, 25.87], [-1.95, 3.3, 25.19], [-6.97, 0.1, 25.92], [-3.73, 2.02, 7.51], [-3.73, -2.23, 7.38], [-3.73, 0.44, 8.6], [-3.73, -1.31, 9.08], [-3.73, 3.07, 9.23], [-3.73, -3.07, 10.41], [-3.73, 1.26, 10.48], [-3.73, -0.45, 10.92], [-3.73, -1.91, 12.28], [-3.73, 2.12, 12.28], [-3.73, -0.46, 13.64], [-3.73, 1.29, 14.11], [-3.73, -3.04, 14.15], [-3.73, 3.04, 15.4], [-3.73, -1.29, 15.44], [-3.73, 0.46, 15.91], [-3.73, 1.91, 17.27], [-3.73, -2.12, 17.27], [-3.73, 0.46, 18.63], [-3.73, -1.29, 19.09], [-3.73, 3.04, 19.14], [-3.73, -3.04, 20.38], [-3.73, 1.29, 20.43], [-3.73, -0.46, 20.89], [-3.79, -1.8, 22.34], [-3.77, 2.13, 22.23], [-4.13, -0.4, 23.8], [-3.83, 1.36, 24.03], [-3.82, -2.92, 24.19], [-1.87, -1.57, 24.75], [-3.63, -1.28, 25.57], [-3.53, 0.93, 25.89], [-1.75, 0.56, 39.73], [-3.0, 1.48, 39.73], [-3.84, 1.17, 38.49], [-4.19, -0.34, 38.49], [-1.74, 0.57, 37.23], [-3.02, 1.48, 37.23], [-3.84, 1.17, 35.98], [-4.19, -0.34, 35.98], [-1.74, 0.57, 34.72], [-3.02, 1.48, 34.72], [-3.84, 1.17, 33.45], [-4.19, -0.34, 33.45], [-1.74, 0.57, 32.19], [-3.02, 1.48, 32.19], [-3.84, 1.17, 30.93], [-4.19, -0.34, 30.93], [-1.74, 0.56, 29.69], [-3.02, 1.48, 29.66], [-3.86, 1.16, 28.41], [-4.2, -0.35, 28.42], [-1.85, 0.47, 27.36], [-2.98, 1.42, 27.1], [-1.18, 0.78, 40.63], [-3.57, 1.26, 40.63], [-4.09, -3.08, 39.73], [-5.34, -2.16, 39.73], [-6.17, -2.47, 38.49], [-0.92, 0.87, 38.49], [-4.07, -3.07, 37.23], [-5.35, -2.16, 37.23], [-6.17, -2.47, 35.98], [-0.92, 0.87, 35.98], [-4.07, -3.07, 34.72], [-5.35, -2.16, 34.72], [-6.17, -2.47, 33.45], [-0.92, 0.87, 33.45], [-4.07, -3.07, 32.19], [-5.35, -2.16, 32.19], [-6.17, -2.47, 30.93], [-0.92, 0.87, 30.93], [-4.07, -3.07, 29.67], [-5.36, -2.17, 29.66], [-6.19, -2.48, 28.39], [-0.89, 0.86, 28.38], [-4.03, -2.99, 27.14], [-5.31, -2.15, 27.17], [-3.52, -2.86, 40.63], [-5.9, -2.38, 40.63], [-2.69, 2.99, 39.73], [-2.07, -0.95, 39.73], [-2.91, -1.25, 38.49], [-3.25, -2.77, 38.49], [-2.67, 2.99, 37.23], [-2.09, -0.95, 37.23], [-2.91, -1.25, 35.98], [-3.25, -2.77, 35.98], [-2.67, 2.99, 34.72], [-2.09, -0.95, 34.72], [-2.91, -1.25, 33.45], [-3.25, -2.77, 33.45], [-2.67, 2.99, 32.19], [-2.09, -0.95, 32.19], [-2.91, -1.25, 30.93], [-3.25, -2.77, 30.93], [-2.67, 3.0, 29.66], [-2.08, -0.95, 29.68], [-2.92, -1.24, 28.45], [-3.25, -2.75, 28.4], [-2.73, 2.97, 27.14], [-2.09, -0.95, 27.15], [-2.12, 3.21, 40.63], [-2.64, -1.17, 40.63], [-5.02, -0.65, 39.73], [-6.27, 0.27, 39.73], [-7.1, -0.04, 38.49], [-1.85, 3.3, 38.49], [-5.0, -0.65, 37.23], [-6.29, 0.26, 37.23], [-7.1, -0.04, 35.98], [-1.86, 3.3, 35.98], [-5.0, -0.65, 34.72], [-6.29, 0.26, 34.72], [-7.1, -0.04, 33.45], [-1.86, 3.3, 33.45], [-5.0, -0.65, 32.19], [-6.29, 0.26, 32.19], [-7.1, -0.04, 30.93], [-1.86, 3.3, 30.93], [-5.01, -0.65, 29.68], [-6.28, 0.26, 29.66], [-7.08, -0.04, 28.37], [-1.86, 3.28, 28.37], [-4.98, -0.67, 27.17], [-6.2, 0.33, 27.08], [-4.45, -0.43, 40.63], [-6.84, 0.05, 40.63]], "largest_force_eV_per_A": 0.104}, "spins_of_the_dangling_bonds": ["from a start with alternating spins, and in our DFT code's spheres, the 8 atoms with dangling bonds on C's joining face keep 0.30 µB, of both signs, when it's bare, and next to none in the joined cell", "spin on the dangling bonds of its joining face lowers C's bare slab by 0.51 J/m², once it's relaxed again", "starting the dangling bonds with spin lowers the joined cell by next to nothing"], "notes_on_the_results": {"warnings": ["Alone, the slab of C has states deep in its gap, as a face that isn't fully reconstructed does. Its bare levels, the dipole and the work may therefore be far from a real surface's, and so may the line-up where the crystals hardly bond.", "The dangling bonds' spins were started only in the collinear ways that the method names, on structures that were found without them. r²SCAN often favours magnetism too much, and the real face may have none.", "DFT also relaxed another pair of endings, which ranked 1.27 J/m² behind before those spins were tried. That is more than the spins are likely to make up, so it wasn't run with them, and its values aren't given."]}, "run_times": ["structure search with the learned potential PET-MAD and D3 (160 atoms): 855 s on 16 vCPUs (AMD EPYC).", "r²SCAN+rVV10 potentials and edges of a bulk crystal in our DFT code, 2 runs (2 to 16 atoms): 7 to 15 s each on 16 vCPUs (AMD EPYC, Intel Xeon).", "HSE06 band edges of a bulk crystal in our DFT code, 2 runs (2 to 16 atoms): 4 to 21 s each on 16 vCPUs (AMD EPYC, Intel Xeon).", "r²SCAN+rVV10 relaxation of a slab in our DFT code, 7 runs (64 to 160 atoms): 41 to 1,214 s each on 16 vCPUs (Intel Xeon).", "r²SCAN+rVV10 single point of a slab in our DFT code, 5 runs (64 to 160 atoms): 29 to 168 s each on 16 vCPUs (Intel Xeon).", "r²SCAN+rVV10 single point of a slab, from further starts of its spins, in our DFT code, 3 runs (96 to 160 atoms): 45 to 232 s each on 16 vCPUs (Intel Xeon).", "r²SCAN+rVV10 relaxation of a slab, from further starts of its spins, in our DFT code, 2 runs (96 atoms): 259 to 265 s each on 16 vCPUs (AMD EPYC, Intel Xeon).", "HSE06 band edges of MgTi₂O₅, at listed points and over the zone, in our DFT code (16 atoms): 19 s on 16 vCPUs (Intel Xeon).", "HSE06 band edges of C, at listed points and over the zone, in our DFT code (2 atoms): 6 s on 16 vCPUs (AMD EPYC)."]}